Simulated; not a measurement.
{"formula": "CaY3Ni14", "space_group": "R3m", "property": "plasma frequency and Fermi velocity", "method": {"name": "r²SCAN", "program": "The DFT code and BoltzTraP2 26.3.1", "known_error": "In our tests on 28 metals, its plasma frequencies missed the measured ones by 13% in the median and were mostly too high, most of all in the magnets Fe and FeSn, at 1.7 and 2.6 times the measured."}, "notes": ["BoltzTraP2 interpolated the bands from 713 irreducible k-points. The sums over the Fermi surface are at 300 K, without spin–orbit coupling. The plasma frequency is Drude's, unscreened. All electrons are taken to have one mean free path λ, which isn't calculated. Correlations that make electrons heavier are left out.", "These are the figures of the magnetic order that is given, and can change much with that order."], "caution": "The crystal's structure or ground state is in some doubt; see the notes after the results.", "values": {"plasma_frequency_eV": 2.92, "rms_fermi_velocity_1e5_m_per_s": 2.41, "resistivity_times_mean_free_path_1e-16_ohm_m2": 16.1, "lowest_plasma_frequency_eV": 2.41, "highest_plasma_frequency_eV": 3.14, "resistivity_times_mean_free_path_along_best_axis_1e-16_ohm_m2": 14.2, "resistivity_times_mean_free_path_along_worst_axis_1e-16_ohm_m2": 21.9, "spin_polarisation_of_current_percent": 23}, "structure": {"cell": {"a": 4.894, "c": 35.923}, "sites": [["Ca", "3a", 0, 0, -0.0001], ["Y", "3a", 0, 0, 0.0957], ["Y", "3a", 0, 0, 0.198], ["Y", "3a", 0, 0, 0.2955], ["Ni", "3a", 0, 0, 0.4257], ["Ni", "3a", 0, 0, 0.5352], ["Ni", "3a", 0, 0, 0.6474], ["Ni", "3a", 0, 0, 0.7594], ["Ni", "3a", 0, 0, 0.8689], ["Ni", "9b", 0.1667, 0.8333, 0.3719], ["Ni", "9b", 0.1667, 0.8333, 0.4806], ["Ni", "9b", 0.1665, 0.8335, 0.5895]], "relaxed_in": "r²SCAN", "starting_structure": "a guess, made by putting other elements into another crystal's structure, and relaxing or resizing it with learned potentials"}, "ground_state": {"method": "r²SCAN", "program": "dft", "energy_above_hull_meV_per_atom": 2, "magnetic_order": "ferromagnetic", "kind_of_order_is_decided_in_this_method": false}, "notes_on_the_results": {"notes": ["The plasma frequency is 3.14 eV in the ab plane and 2.41 along c, with a root mean square of 2.92.", "The resistivity times λ is 14.2 × 10⁻¹⁶ Ω m² in the ab plane and 21.9 along c, with a harmonic mean of 16.1.", "The mean plasma frequency is 2.29 eV for the majority spin and 1.80 eV for the minority spin, which add in squares. In these sums the two spins have 0.21 and 0.56 states per eV and atom, with root-mean-square velocities of 3.60 and 1.76 × 10⁵ m/s. With one relaxation time, the current's spin polarisation is 23%, in favour of the majority spin.", "The remaining notes are on the crystal's structure and ground state.", "The magnetic order is undecided, since the lowest states are too close to rank with confidence. DFT often gives a metal weak moments that the real one lacks, so this one's may not be real."]}, "run_times": {"this_property": ["r²SCAN single point with band energies, 12 runs (18 atoms, 400 k-points, spin-polarised): from 33 s (bands at 48 k-points) to 2.1 min (bands at 160 k-points) on 16 vCPUs, summing to 17 min.", "BoltzTraP2, band interpolation and Boltzmann transport, 4 runs (18 atoms): from 5 s (25 bands, 48 irreducible k-points) to 9 s (26 bands, 713 irreducible k-points) on 4 vCPUs (Intel Xeon), summing to 25 s.", "Together these used 4.6 vCPU-hours."]}}